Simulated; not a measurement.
{"series": "Single impacts of Ar at 50 eV on fluorinated monoclinic HfO₂(-111), with 18.3 F per nm², aimed at point 1 of an evenly scattered sequence", "what_changes": "the angle from the normal", "about": "These values are gathered from the members' own records, and the series may have further members that aren't given here. A pair of members is compared in the methods that have both. The methods disagree on it if two put it in opposite orders, each by more than any stated margin, and it's otherwise too close to tell if one is within that margin. Signs are counted likewise. A percentage is null where the mean size is within the margin. Agreement between methods doesn't show that they're right.", "quantities": [{"quantity": "the share of its energy that the projectile takes away, in %", "methods_and_checks": ["Each value is from one trajectory of a neutral atom into a slab at rest, by Born–Oppenheimer dynamics in VASP in the functional that is named. It hasn't been checked against measurements. The periodic cells are small, which can change what leaves and the damage. Such cells were tested against much larger ones with Ar, on a learned potential. Where either cell lost an atom off its top, both lost as many in about 70%. The counts of broken bonds differed by 28% of their mean. Bonds are judged by distance."], "members": [{"member": "0°", "note": "In r²SCAN: The Ar is still trapped at the end, and once relaxed lies 1.5 Å beneath the host's top, 2.51 Å from the nearest O. Nothing leaves within 332 fs. Once relaxed, atoms of the slab that have moved by over 1 Å: 1 O (it began 1.7 Å beneath the host's top). The furthest move is 1.78 Å. Bonds between its remaining atoms that are broken: 4 Hf–O. New ones: 3 Hf–O (2.15 to 2.37 Å).", "r²SCAN": 0.0}, {"member": "30°", "note": "In r²SCAN: The Ar is reflected, and keeps 3.53 eV (7.1% of its energy). Knocked off the top: F. Once relaxed, atoms of the slab that have moved by over 1 Å: 7 F (the deepest began 0.7 Å beneath the host's top), of which 6 took a like atom's place. The furthest move is 4.35 Å. Bonds between its remaining atoms that are broken: 9 Hf–F. New ones: 6 Hf–F (2.02 to 2.38 Å). Its own record lists a doubt.", "r²SCAN": 7.1}, {"member": "55°", "note": "In r²SCAN: The Ar is reflected, and keeps 1.92 eV (3.8% of its energy). Knocked off the top: F. Once relaxed, atoms of the slab that have moved by over 1 Å: 1 O and 1 F (the deepest began 1.7 Å beneath the host's top). The furthest move is 2.24 Å. Bonds between its remaining atoms that are broken: 1 Hf–O and 1 Hf–F. New ones: 1 Hf–F (2.22 Å).", "r²SCAN": 3.8}, {"member": "75°", "note": "In r²SCAN: The Ar is reflected, and keeps 37.44 eV (74.9% of its energy). Nothing else leaves within 241 fs. No bond is left broken or new.", "r²SCAN": 74.9}]}, {"quantity": "the projectile's greatest depth beneath the host's highest atom, in Å", "methods_and_checks": ["Each value is from one trajectory of a neutral atom into a slab at rest, by Born–Oppenheimer dynamics in VASP in the functional that is named. It hasn't been checked against measurements."], "members": [{"member": "0°", "r²SCAN": 1.91}, {"member": "30°", "note": "Its own record lists a doubt.", "r²SCAN": -0.59}, {"member": "55°", "r²SCAN": -0.79}, {"member": "75°", "r²SCAN": -2.3}]}, {"quantity": "the greatest kinetic energy of any of the slab's atoms, in eV", "methods_and_checks": ["Each value is from one trajectory of a neutral atom into a slab at rest, by Born–Oppenheimer dynamics in VASP in the functional that is named. It hasn't been checked against measurements."], "members": [{"member": "0°", "r²SCAN": 9.48}, {"member": "30°", "note": "Its own record lists a doubt.", "r²SCAN": 10.27}, {"member": "55°", "r²SCAN": 24.09}, {"member": "75°", "r²SCAN": 6.75}]}, {"quantity": "the potential energy at the step with the greatest force on the projectile, in eV", "methods_and_checks": ["Single points in VASP on structures from one r²SCAN trajectory for each member, counted from the slab at rest and the projectile far away. All the methods share those structures, and what an impact leaves is partly chance, so their agreement doesn't make a jump between members a trend. No such energy has been checked against a measurement."], "members": [{"member": "0°", "r²SCAN": 21.88, "r²SCAN+rVV10": 21.61, "PBEsol": 20.7, "RPBE": 23.06}, {"member": "30°", "note": "Its own record lists a doubt.", "r²SCAN": 16.98, "r²SCAN+rVV10": 16.76, "PBEsol": 16.16, "RPBE": 18.04}, {"member": "55°", "r²SCAN": 18.01, "r²SCAN+rVV10": 17.76, "PBEsol": 17.12, "RPBE": 19.13}, {"member": "75°", "r²SCAN": 8.03, "r²SCAN+rVV10": 7.86, "PBEsol": 7.58, "RPBE": 8.48}], "agreement": {"margin": 0.2, "all methods": {"on_each_member's_sign": {"agree": 4, "disagree": 0}, "on_each_pair's_order": {"agree": 6, "disagree": 0}}, "r²SCAN+rVV10 against r²SCAN": {"on_each_member's_sign": {"agree": 4, "disagree": 0}, "on_each_pair's_order": {"agree": 6, "disagree": 0}, "mean_difference": -0.227, "mean_absolute_difference_as_percent_of_the_mean_size": 1.4, "mean_absolute_difference_in_changes_between_members_as_percent_of_their_mean_size": 0.8}, "PBEsol against r²SCAN": {"on_each_member's_sign": {"agree": 4, "disagree": 0}, "on_each_pair's_order": {"agree": 6, "disagree": 0}, "mean_difference": -0.835, "mean_absolute_difference_as_percent_of_the_mean_size": 5.1, "mean_absolute_difference_in_changes_between_members_as_percent_of_their_mean_size": 5.3}, "RPBE against r²SCAN": {"on_each_member's_sign": {"agree": 4, "disagree": 0}, "on_each_pair's_order": {"agree": 6, "disagree": 0}, "mean_difference": 0.952, "mean_absolute_difference_as_percent_of_the_mean_size": 5.9, "mean_absolute_difference_in_changes_between_members_as_percent_of_their_mean_size": 5.3}}}, {"quantity": "the lasting energy of the relaxed slab and of all that left it, in eV", "methods_and_checks": ["Single points in VASP on structures from one r²SCAN trajectory for each member, counted from the slab at rest and the projectile far away. All the methods share those structures, and what an impact leaves is partly chance, so their agreement doesn't make a jump between members a trend. No such energy has been checked against a measurement. The periodic cells are small, which can change what leaves and the damage. Such cells were tested against much larger ones with Ar, on a learned potential. Where either cell lost an atom off its top, both lost as many in about 70%. The counts of broken bonds differed by 28% of their mean. Bonds are judged by distance."], "members": [{"member": "0°", "r²SCAN": 7.52, "r²SCAN+rVV10": 7.51, "PBEsol": 7.06, "RPBE": 6.67}, {"member": "30°", "note": "Its own record lists a doubt.", "r²SCAN": 6.79, "r²SCAN+rVV10": 6.93, "PBEsol": 6.88, "RPBE": 6.1}, {"member": "55°", "r²SCAN": 7.63, "r²SCAN+rVV10": 7.81, "PBEsol": 7.76, "RPBE": 6.67}, {"member": "75°", "note": "No bond is left broken or new."}], "agreement": {"margin": 0.3, "all methods": {"on_each_member's_sign": {"agree": 3, "disagree": 0}, "on_each_pair's_order": {"agree": 1, "disagree": 0, "too_close_to_tell": 2}}, "r²SCAN+rVV10 against r²SCAN": {"on_each_member's_sign": {"agree": 3, "disagree": 0}, "on_each_pair's_order": {"agree": 2, "disagree": 0, "too_close_to_tell": 1}, "mean_difference": 0.103, "mean_absolute_difference_as_percent_of_the_mean_size": 1.5, "mean_absolute_difference_in_changes_between_members_as_percent_of_their_mean_size": 22.6}, "PBEsol against r²SCAN": {"on_each_member's_sign": {"agree": 3, "disagree": 0}, "on_each_pair's_order": {"agree": 1, "disagree": 0, "too_close_to_tell": 2}, "mean_difference": -0.08, "mean_absolute_difference_as_percent_of_the_mean_size": 3.1, "mean_absolute_difference_in_changes_between_members_as_percent_of_their_mean_size": 70.2}, "RPBE against r²SCAN": {"on_each_member's_sign": {"agree": 3, "disagree": 0}, "on_each_pair's_order": {"agree": 2, "disagree": 0, "too_close_to_tell": 1}, "mean_difference": -0.833, "mean_absolute_difference_as_percent_of_the_mean_size": 11.4, "mean_absolute_difference_in_changes_between_members_as_percent_of_their_mean_size": 32.1}}}]}